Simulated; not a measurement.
{"formula": "Ag5(AsO4)Se", "space_group": "P4/nmm", "property": "Bader charges", "method": {"name": "r²SCAN, with Bader's analysis of the density", "program": "our DFT code", "known_error": "In our tests on over 100 crystals, our DFT code's and VASP's mean charges of an element differed by 0.01 e in the median, and by about 0.3 e at most, in perchlorates, where our DFT code's match a calculation with all the electrons."}, "notes": ["Sites are numbered by element in the order of the structure's list, and are given only where an element's atoms differ by 0.05 e or more.", "A Bader charge is not an oxidation state: in a salt it's usually smaller, and in an alloy it also counts how the atoms share the space.", "Our own script averages the atoms' charges, and gives any maximum of the density on a bond between two like atoms of a non-metal or metalloid to those atoms.", "The remaining notes are on the crystal's structure and ground state.", "r²SCAN puts Cu's and Ag's filled d levels too high, so such a compound's gap is typically 0.8 to 1.5 eV too narrow, and can close."], "structure": {"origin_choice": 2, "cell": {"a": 7.018, "c": 7.299}, "sites": [["Ag", "2c", 0.25, 0.25, 0.0299], ["Ag", "8j", 0.0346, 0.0346, 0.3056], ["As", "2a", 0.75, 0.25, 0], ["O", "8i", 0.25, 0.5525, 0.8654], ["Se", "2c", 0.25, 0.25, 0.5016]], "relaxed_in": "r²SCAN", "starting_structure": "a guess, made by putting other elements into another crystal's structure, and relaxing or resizing it with learned potentials"}, "values": {"mean_charges_e": {"Ag": 0.48, "As": 2.75, "O": -1.19, "Se": -0.39}, "charges_of_unlike_sites_e": {"Ag1": 0.57, "Ag2": 0.45}, "mean_basin_volumes_Å3": {"Ag": 19.4, "As": 7.4, "O": 13.0, "Se": 23.3}}, "ground_state": {"method": "r²SCAN", "program": "our DFT code", "energy_above_hull_meV_per_atom": 0, "magnetic_order": "none"}, "run_times": {"this_property": ["Our DFT code, r²SCAN single point with Bader charges (22 atoms, 108 k-points): 33 s on 4 vCPUs (AMD EPYC)."]}}